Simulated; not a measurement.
{"formula": "K7NbP4", "space_group": "Pmn2_1", "property": "orbital make-up of the electronic states", "method": {"name": "r²SCAN+rVV10, with Löwdin's projections of the states", "program": "our DFT code", "known_error": "In our tests on 61 crystals, our DFT code and VASP agreed within 0.05 eV on a centre and 1 point on a share nine times in ten, but another choice of orbitals often changes a share by 10 to 60% of itself, and typically moves a centre by 0.1 eV, or by 0.3 for an early metal's d and 0.7 for a metal's p."}, "notes": ["Our DFT code projects the states on free atoms' orbitals, made orthogonal by Löwdin's method, and our own script averages over energy, so counts and shares are approximate.", "A shell's centre is the mean energy of the middle 80% of its filled states, over all its element's atoms, and its marks are the means around their 10% and 90% points. Its count includes its share of the bonds, so a formally empty shell has one too.", "Energies are from the valence-band top, and states are counted down to −17 eV. A shell may have gaps between its marks, so its centre is a mean and needn't be a level. Weight in a distant band can pull a mark far out, and the centre too.", "The shares of the highest filled and the lowest empty state are means over any states that are degenerate with them. Those within 0.3 eV can differ, since a flatter band nearby can outweigh that state.", "The remaining notes are on the crystal's structure and ground state.", "The gap in r²SCAN+rVV10 is typically 20 to 30% too narrow, by our tests."], "caution": "Some of these results are doubtful; see the notes after them.", "values": {"filled_shells": {"K 3p": {"electrons_per_atom": 6.0, "centre_eV": -14.5, "lower_mark_eV": -15.0, "upper_mark_eV": -14.1}, "Nb 4d": {"electrons_per_atom": 4.1, "centre_eV": null, "lower_mark_eV": null, "upper_mark_eV": -1.4}, "P 3p": {"electrons_per_atom": 4.4, "centre_eV": -1.07, "lower_mark_eV": -1.9, "upper_mark_eV": -0.1}}, "shares_within_0.3_eV_of_the_valence_band_top_percent": {"P 3p": 91, "the rest": 8}, "shares_within_0.3_eV_of_the_conduction_band_bottom_percent": {"Nb 4d": 41, "P 3p": 11, "the rest": 48}, "shares_of_the_highest_filled_state_percent": {"P 3p": 95, "the rest": 5}, "shares_of_the_lowest_empty_state_percent": {"Nb 4d": 48, "P 3p": 9, "the rest": 44}}, "structure": {"cell": {"a": 9.914, "b": 8.924, "c": 8.06}, "sites": [["K", "2a", 0, 0.0413, 0], ["K", "2a", 0, 0.3434, 0.206], ["K", "2a", 0, 0.9097, 0.4717], ["K", "4b", 0.2089, 0.5354, 0.4921], ["K", "4b", 0.2141, 0.1669, 0.6624], ["Nb", "2a", 0, 0.6781, 0.8679], ["P", "2a", 0, 0.4162, 0.7902], ["P", "2a", 0, 0.6862, 0.1651], ["P", "4b", 0.2031, 0.8095, 0.7733]], "relaxed_in": "r²SCAN+rVV10", "starting_structure": "a guess, made by putting other elements into another crystal's structure, and relaxing or resizing it with learned potentials"}, "ground_state": {"method": "r²SCAN+rVV10", "program": "our DFT code", "energy_above_hull_meV_per_atom": 0, "magnetic_order": "none"}, "notes_on_the_results": {"notes": ["Part of Nb 4d lies far down, among the s bands, which pull its lower mark down to −5.6 eV, and can pull its centre too, which comes out at −1.78 eV, so neither is given as a value.", "The highest energy at which K 3p holds most of the states is −14.02 eV, and the next band begins 4.95 eV above that.", "The rest of the states lies in shells that aren't named, such as most elements' outer s, or in no orbital, as between the atoms. At the conduction-band bottom it is so large that the named shells are a poor description. Most metals' empty p shells aren't projected on, so their neighbours' counts and shares take in part of that weight."]}, "run_times": {"this_property": ["Our DFT code, r²SCAN+rVV10 single point with density of states (24 atoms, 3×3×3 k-mesh, 294-point k-mesh for the density of states): 3.3 min on 16 vCPUs (Intel Xeon)."]}}